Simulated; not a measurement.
{"property": "how strain changes a point defect's energies", "host": "anatase TiO2", "formula": "TiO2", "defect": "Mg on a site of Ti paired with an interstitial H", "symbol": "Mg_Ti–H_i", "method": "Plane-wave PAW DFT, in a supercell of 162 sites with one k-point away from Γ, Gaussian smearing of 0.01 eV and no symmetry, at 0 K and without vibrations, dispersion or spin–orbit coupling. Each charge starts from its own lowest site, structure and spin, which a search of many sites, rebonded shapes and random moves had found in r²SCAN and HSE06, without strain and with an older build. HSE06 relaxed the atoms to 0.005 eV/Å without strain, and to 0.01 at each strain of the series. DD-r²SCAN and r²SCAN each moved the atoms again, without strain. Each method has its own lattice and elastic constants, and its cutoff's middle is 510 eV in HSE06, 570 eV in DD-r²SCAN and 570 eV in r²SCAN. DD-r²SCAN is a dielectric-dependent global hybrid on r²SCAN, whose 16.6% of exact exchange is the inverse of r²SCAN's optical permittivity. Each relaxed cell was searched for lower electronic states. A strained one starts from the unstrained structure and magnetic order, so another form may come lower under strain. Dipoles come from the stress less the perfect supercell's, averaged over the defect's own symmetry. Charged formation energies have Kumagai and Oba's correction, with r²SCAN's static permittivity and its slope in the strain. Their dipoles take the band edge's own slope, in place of the program's estimated offset.", "known_error": "Against measurements, and as a share of their mean size, HSE06 missed the volumes of 12 dopants in Si, Ge, GaAs and diamond by 20% on average, the pressure shifts of 16 levels in Si, Ge, GaAs and InP by 19%, and the traceless dipoles of 6 defects in Si and diamond by 26%, with every clear sign right. Most of those levels' shifts are largely the band's own. No other host was checked, and so no oxide or nitride.", "definitions": "Strain and stress are positive in tension. The conventional cell's a lies along x and its b in the plane of x and y, and tensors are listed as xx, yy, zz, yz, xz and xy. The elastic dipole is minus the formation energy's slope in the strain, with the atoms' chemical potentials fixed. The relaxation volume is that energy's slope in the pressure, where 1 Å³ is 6.24 meV/GPa. It's the crystal's change of volume at a fixed number of sites. An atom's listed neighbours are only its nearest, and may leave out bonds that are over about a tenth longer. A charged defect's values depend on where its electrons go, and have the Fermi level tied to the valence band's top unless they name the conduction band. Where a strain splits either edge, dipoles and slopes take its mean, while the series takes the highest valence state and the lowest conduction one. Under biaxial strain the crystal is a film on the named plane with a free face, and under uniaxial stress a bar along the named direction with free sides, both by linear elasticity. Slopes are for the printed orientation under each equivalent plane or direction. The series takes at each sign the one that lowers the energy most, as if the defect could turn. The values hold only for the printed form and its copies under the host's symmetry. Any form on an unlike site or along an unlike bond wasn't strained, though it can lie close in energy and have slopes of the other sign.", "notes": ["This host's static permittivity grows quickly under tension, and its inverse is extrapolated linearly, so charged states' values there are less sure.", "By the search it can also take the charge +1 and +2, at which it wasn't strained."], "host_crystal": {"space_group": "I4_1/amd", "a_b_c_Å": {"HSE06": [3.759, 3.759, 9.586], "DD-r²SCAN": [3.758, 3.758, 9.541], "r²SCAN": [3.777, 3.777, 9.581]}, "volume_per_atom_Å3": {"HSE06": 11.29, "DD-r²SCAN": 11.23, "r²SCAN": 11.39}, "bulk_modulus_GPa": {"HSE06": 201, "DD-r²SCAN": 204, "r²SCAN": 189}, "elastic_constants_in_HSE06_GPa": {"C11": 371, "C12": 164, "C13": 159, "C33": 227, "C44": 53, "C66": 67}, "band_gap_eV": {"HSE06": 3.71, "DD-r²SCAN": 4.0, "r²SCAN": 2.52}, "gap_under_pressure_meV_per_GPa": {"HSE06": -1.3, "DD-r²SCAN": -1.5, "r²SCAN": -3.4}, "dipole_to_add_per_unit_charge_for_the_conduction_band_in_HSE06_eV": [3.4, 3.4, -2.6, 0.0, 0.0, 0.0]}, "states": [{"charge": -1, "net_spin_μB": 0, "structure_in_HSE06": {"point_group_within_0.1_Å": "m", "in_words": "One Mg has 6 O at 2.00 to 2.12 Å, and lies on a site of Ti, which in the perfect crystal has 6 neighbours at a mean 1.94 Å. One H lies between the sites, with 1 O at 0.97 Å. The host's other largest moves are O by 0.30 Å.", "nearest_atoms_Å": ["Mg 0.00 -0.61 -1.12", "H 0.00 0.61 1.11", "O 0.00 -0.35 0.99", "O 0.00 -2.56 -1.58", "O 0.00 1.33 -1.58", "O 1.97 -0.65 -0.63", "O -1.97 -0.65 -0.63", "O 0.00 -0.61 -3.22"]}, "Bader_charges_and_volumes_in_HSE06": "Mg +1.76 e and 4.5 Å³; H +0.61 e and 1.8 Å³; the perfect host's O -1.23 e and 13.6 Å³; the perfect host's Ti +2.45 e and 6.8 Å³", "elastic_dipole_eV": {"HSE06": [13.1, 8.5, 3.9, 0.4, 0.0, 0.0], "DD-r²SCAN": [12.5, 7.9, 3.3, 0.4, 0.0, 0.0], "r²SCAN": [11.8, 7.5, 2.9, 0.4, 0.0, 0.0]}, "relaxation_volume_Å3": {"HSE06": 5.3, "DD-r²SCAN": 4.6, "r²SCAN": 4.4}, "relaxation_volume_with_the_Fermi_level_at_the_conduction_band_Å3": {"HSE06": 5.5, "DD-r²SCAN": 4.9, "r²SCAN": 4.9}, "slopes_of_the_formation_energy": {"meV_per_%_of_biaxial_strain": {"(0 0 1)": {"HSE06": -161, "DD-r²SCAN": -158, "r²SCAN": -151}}, "meV_per_%_of_strain_under_uniaxial_stress": {"[1 0 0]": {"HSE06": -92, "DD-r²SCAN": -91, "r²SCAN": -87}, "[0 1 0]": {"HSE06": -36, "DD-r²SCAN": -36, "r²SCAN": -35}}}}], "agreement_of_the_methods": "Each of the defect's volumes and slopes has 3 methods. Of the 5 that aren't close to zero, they agree on every sign, and their range is a median 7% of the largest size.", "series_in_HSE06": {"hydrostatic_pressure": {"volume_change_%": [-1.5, 0.0, 1.5], "pressure_GPa": [3.09, 0.0, -2.93], "band_gap_eV": [3.703, 3.708, 3.711], "charge_-1": {"change_in_formation_energy_meV": [94, 0, -105], "mean_distance_from_Mg_to_its_6_nearest_O_Å": [2.034, 2.048, 2.063], "mean_distance_from_H_to_its_1_nearest_O_Å": [0.968, 0.968, 0.968]}}, "biaxial_strain_on_(0 0 1)": {"strain_%": [-2.0, -1.0, 0.0, 1.0, 2.0], "stress_GPa": [-6.25, -3.12, 0.0, 3.17, 6.36], "volume_change_per_unit_strain": 0.6, "band_gap_eV": [3.934, 3.819, 3.708, 3.61, 3.522], "rise_of_the_valence_top_beyond_its_mean_slope_meV": [-16, -7, 0, -5, -17], "charge_-1": {"change_in_formation_energy_meV": [305, 160, 0, -162, -330], "mean_distance_from_Mg_to_its_6_nearest_O_Å": [2.039, 2.043, 2.048, 2.055, 2.062], "mean_distance_from_H_to_its_1_nearest_O_Å": [0.97, 0.968, 0.968, 0.968, 0.967]}}, "uniaxial_stress_along_[1 0 0]_unless_another_is_named": {"strain_%": [-1.0, 0.0, 1.0], "stress_GPa": [-2.52, 0.0, 2.47], "volume_change_per_unit_strain": 0.24, "band_gap_eV": [3.755, 3.708, 3.671], "rise_of_the_valence_top_beyond_its_mean_slope_meV": [-5, 0, -3], "charge_-1": {"direction": ["[0 1 0]", null, "[1 0 0]"], "change_in_formation_energy_meV": [41, 0, -88], "mean_distance_from_Mg_to_its_6_nearest_O_Å": [2.046, 2.048, 2.051], "mean_distance_from_H_to_its_1_nearest_O_Å": [0.968, 0.968, 0.967]}}}, "run_times": ["HSE06 relaxation and search for lower states of the perfect supercell, in the DFT code (162 atoms): 39 s on one H200.", "HSE06 relaxation and search for lower states, in the DFT code (163 atoms): 34 s on one H200.", "HSE06 relaxations and searches for lower states under strain of the perfect supercell, in the DFT code, 3 runs (162 atoms): 61 to 113 s each on one H200.", "HSE06 relaxations and searches for lower states under strain of the perfect supercell, in the DFT code (162 atoms): 71 s on one H100.", "HSE06 relaxations and searches for lower states under strain, in the DFT code (163 atoms): 7,793 s on 16 vCPUs (AMD EPYC).", "DD-r²SCAN relaxation and search for lower states of the perfect supercell, in the DFT code (162 atoms): 51 s on one H200.", "DD-r²SCAN relaxation and search for lower states, in the DFT code (163 atoms): 1,492 s on 16 vCPUs (AMD EPYC).", "r²SCAN relaxation and search for lower states of the perfect supercell, in the DFT code (162 atoms): 199 s on 8 vCPUs (AMD EPYC).", "r²SCAN relaxation and search for lower states, in the DFT code (163 atoms): 284 s on 8 vCPUs (AMD EPYC)."]}